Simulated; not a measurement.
{"property": "migration barrier, by several methods", "host": "Si", "host_structure": "diamond-cubic", "defect": "interstitial Zr", "charge": 0, "unpaired_electrons": 2, "definition": "The highest point of the lowest path that was found on which the guest can travel without end in at least one direction, counted from the defect's lowest form (a form is a relaxed local minimum), at a fixed charge and spin. As for diffusion in equilibrium, the path needn't pass through that form, though a guest that starts there has to get out of it first. The guest may take a host atom's site while that atom stays beside it (within 3.3 Å for the lowest form, unless the path has a lower one, and about 4.7 Å on the way, or 0.3 Å more in the larger cell). It leaves out the energy to form the defect, and any trapping at others. That path is r²SCAN's, for travel in all three dimensions. A rough first look in r²SCAN tried the charges +2, +1 and 0. This one was taken as the lowest of those over part of the gap. It needn't be the stable one at a given Fermi level.", "in_every_method": "The structures are r²SCAN's, in fixed supercells on the host's r²SCAN lattice, and the other methods' values are at those. A method shares the doubts of those that it builds on. There is no zero-point, thermal or spin–orbit term, and the two functionals have no added dispersion term. The number of unpaired electrons is held.", "check_against_measurements": "The measured barriers were of guests and vacancies, mostly in silicon, all under 2.1 eV, and none of a halogen. RPA+ and CCSD(T) came no nearer than r²SCAN. The search can miss a lower form or path, which no later method would mend, and a measured barrier can include trapping or be along a harder direction.", "methods": [{"method": "r²SCAN", "program": "dft", "how": "Plane-wave PAW DFT, on the host's r²SCAN lattice, with the supercell fixed and all atoms free. Forms were relaxed from many starts and joined by climbing-image elastic bands, in r²SCAN at 420 eV, in 64 sites with 2×2×2 k-points. The search then went on from its low forms and hops in 216 sites with one mean-value k-point. In all it took 106 relaxations and 67 bands in r²SCAN. r²SCAN's barrier is from single points on the deciding structures, at 520 eV with 2×2×2 k-points. Those runs were made earlier, and aren't among the times below.", "known_error": "It missed 20 measured barriers in covalent semiconductors by 0.11 eV on average (at worst 0.75 too low).", "doubts": ["Some of these results are doubtful; see the notes after them."], "barrier_eV": 2.33, "notes_on_the_results": {"doubts": ["At the lowest form or the saddle a carrier is only weakly bound, and spreads over much of the supercell."]}}, {"method": "HSE06", "program": "dft", "how": "r²SCAN's value, plus the change from r²SCAN to HSE06 in self-consistent single points, in 64 sites at 520 eV with 2×2×2 k-points.", "known_error": "It missed 20 measured barriers in covalent semiconductors by 0.14 eV on average (at worst 0.76 too low).", "barrier_eV": 2.42}, {"method": "RPA+ on r²SCAN's orbitals", "program": "dft", "how": "r²SCAN's value, plus the change from r²SCAN to exact exchange with random-phase correlation and a local short-range correction, evaluated once on r²SCAN's orbitals. That is for the whole cell of 64 sites at 500 eV, without the cores' correlation, at the one k-point (½, ½, 0).", "known_error": "It missed 19 measured barriers in covalent semiconductors by 0.11 eV on average (at worst 0.78 too low). Another k-point moved its change by up to 0.24 eV in a test with a small gap, and by 0.03 or less in four others.", "doubts": ["Some of these results are doubtful; see the notes after them."], "barrier_eV": 2.44, "each_run_with_its_scf": ["8.2 minutes on 32 vCPUs, with 16 GiB", "8.1 minutes on 32 vCPUs, with 17 GiB"], "notes_on_the_results": {"doubts": ["r²SCAN's gap at that k-point is only 0.36 eV in one structure, and the RPA is unsure at small gaps.", "r²SCAN's own value at that k-point differs by 0.31 eV from that with the cell's usual sampling, so the defect's levels disperse or its state differs."]}}, {"method": "RPA+ on HSE06's orbitals", "program": "dft", "how": "HSE06's value, plus the change from HSE06 to exact exchange with random-phase correlation and a local short-range correction, evaluated once on HSE06's orbitals. That is for the whole cell of 64 sites at 500 eV, without the cores' correlation, at the one k-point (½, ½, 0).", "known_error": "It missed 20 measured barriers in covalent semiconductors by 0.11 eV on average (at worst 0.77 too low). Other k-points moved its change by up to 0.05 eV in five hops in Si and Ge.", "doubts": ["Some of these results are doubtful; see the notes after them."], "barrier_eV": 2.47, "each_run_with_its_scf": ["10.8 minutes on 32 vCPUs, with 24 GiB", "12.2 minutes on 32 vCPUs, with 24 GiB"], "notes_on_the_results": {"doubts": ["HSE06's own value at that k-point differs by 0.33 eV from that with the cell's usual sampling, so the defect's levels disperse or its state differs.", "The program warned of gap_may_close, as given below."]}}, {"method": "CCSD(T) embedded in RPA+", "program": "dft", "how": "The value in RPA+ on HSE06's orbitals, plus the change when coupled cluster with singles, doubles and perturbative triples replaces it for 64 electrons on and around 1 Zr and 9 Si, in the same cell and at the same k-point. It keeps about 8 to 11 virtual natural orbitals for each occupied one, with an MP2 correction for more. The rest of the crystal stays in RPA+.", "known_error": "It missed 20 measured barriers in covalent semiconductors by 0.11 eV on average (at worst 0.73 too low). A larger region or more virtual orbitals moved it by up to 0.03 eV in five simple closed-shell hops.", "doubts": ["Some of these results are doubtful; see the notes after them."], "barrier_eV": 2.65, "each_run_with_its_scf_and_rpa": ["61.6 minutes on 60 vCPUs, with 92 GiB", "90.4 minutes on 60 vCPUs, with 90 GiB"], "notes_on_the_results": {"doubts": ["The program warned of gap_may_close, as given below."]}}], "warnings_in_those_runs": {"gap_may_close": "In an SCF for embedding: The band gap may be spurious or overestimated because this calculation uses exact exchange with too few k-points.", "correlation_precision": "With these settings, the correlated method runs partly below double precision."}, "structures": {"about": "r²SCAN's places in the smaller cell, in Å, of the atoms near the change, at the minimum and then at the saddle, where like atoms are paired by nearness. The saddle needn't lie beside the minimum, so the arrows needn't show a single hop, and an atom's periodic image may be nearer to the guest than the place that is shown. A star marks CCSD(T)'s region.", "unit_cell_ang": [[5.444, 0.0, 0.0], [0.0, 5.444, 0.0], [0.0, 0.0, 5.444]], "supercell_ang": [[0.0, -10.888, 0.0], [-10.888, 0.0, 0.0], [0.0, 0.0, -10.888]], "atoms": ["Zr* 0.00 0.00 0.00 → 0.67 0.74 -0.62", "Si* 1.44 -1.43 -1.43 → 1.54 -1.53 -1.35", "Si* -0.02 2.78 0.01 → -0.31 2.97 -0.07", "Si* 1.48 1.44 1.44 → 1.65 1.29 1.61", "Si* -1.45 1.45 -1.48 → -1.65 1.47 -1.51", "Si* -1.45 -1.48 1.45 → -1.32 -1.29 1.30", "Si* -0.02 0.02 -2.82 → -0.19 0.01 -2.89", "Si* 2.82 0.02 0.02 → 3.00 -0.15 0.11", "Si* -2.78 0.01 0.01 → -2.77 0.03 -0.03", "Si* -0.01 0.01 2.78 → 0.05 0.01 2.74", "Si -0.02 -2.82 0.02 → 0.03 -2.73 -0.01"]}, "run_times": ["r²SCAN single point, in the DFT code, 2 runs (65 atoms): 25 to 30 s each on 16 vCPUs (AMD EPYC).", "HSE06 single point, in the DFT code, 2 runs (65 atoms): 236 to 241 s each on 16 vCPUs (AMD EPYC).", "RPA+ single point on r²SCAN's orbitals, in the DFT code, 2 runs (65 atoms): 487 to 494 s each on 32 vCPUs (AMD EPYC).", "RPA+ single point on HSE06's orbitals, in the DFT code, 2 runs (65 atoms): 651 to 735 s each on 32 vCPUs (AMD EPYC).", "CCSD(T) within RPA+ single point on HSE06's orbitals, in the DFT code, 2 runs (65 atoms): 3,695 to 5,427 s each on 60 vCPUs (Intel Xeon)."]}